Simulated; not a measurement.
{"series": "Ordered monolayers: R = 1H,1H,2H,2H-perfluorodecyl; bare Ru(10-10); 2.49 molecules per nm²", "what_changes": "the head", "about": "These values are gathered from the members' own records, and the series may have further members that aren't given here. A pair of members is compared in the methods that have both. The methods disagree on it if two put it in opposite orders, each by more than any stated margin, and it's otherwise too close to tell if one is within that margin. Signs are counted likewise. A percentage is null where the mean size is within the margin. Agreement between methods doesn't show that they're right.", "quantities": [{"quantity": "the energy of the equation, per molecule, in eV", "methods_and_checks": ["Plane-wave PAW DFT in VASP 6.6.1, at 0 K with no vibrations. rev-vdW-DF2 relaxed the structures, and r²SCAN+rVV10, optB88-vdW and BEEF-vdW are single points on those. These calculations missed our marks against measured monolayers, as their changes of work function are off by 69 to 87%, mostly too negative, and their energies are unchecked. A second, harder search of 55 random layers found a packing over 0.1 eV lower for 3 of them, by up to 0.3 eV (16%). It moved their changes of work function, which depend strongly on the packing, by about 0.14 eV (12%) on average, and by up to 1.6 eV."], "members": [{"member": "R–COOH → RCOO* + ½ H₂", "note": "r²SCAN+rVV10 gave no energy, since one of its runs didn't converge or stopped.", "rev-vdW-DF2": -2.34, "optB88-vdW": -2.8, "BEEF-vdW": -2.2}, {"member": "R–NH₂ → RNH₂*", "note": "r²SCAN+rVV10 gave no energy, since one of its runs didn't converge or stopped.", "rev-vdW-DF2": -2.1, "optB88-vdW": -2.52, "BEEF-vdW": -1.84}, {"member": "R–PO(OH)₂ → RPO₃H* + ½ H₂", "note": "r²SCAN+rVV10 gave no energy, since one of its runs didn't converge or stopped.", "rev-vdW-DF2": -2.91, "optB88-vdW": -3.45, "BEEF-vdW": -2.66}, {"member": "R–SH → RS* + ½ H₂", "note": "r²SCAN+rVV10 gave no energy, since one of its runs didn't converge or stopped.", "rev-vdW-DF2": -3.01, "optB88-vdW": -3.37, "BEEF-vdW": -2.73}], "agreement": {"margin": 0.1, "all methods": {"on_each_member's_sign": {"agree": 4, "disagree": 0}, "on_each_pair's_order": {"agree": 5, "disagree": 0, "too_close_to_tell": 1}}, "optB88-vdW against rev-vdW-DF2": {"on_each_member's_sign": {"agree": 4, "disagree": 0}, "on_each_pair's_order": {"agree": 5, "disagree": 0, "too_close_to_tell": 1}, "mean_difference": -0.445, "mean_absolute_difference_as_percent_of_the_mean_size": 17.2, "mean_absolute_difference_in_changes_between_members_as_percent_of_their_mean_size": 17.6}, "BEEF-vdW against rev-vdW-DF2": {"on_each_member's_sign": {"agree": 4, "disagree": 0}, "on_each_pair's_order": {"agree": 5, "disagree": 0, "too_close_to_tell": 1}, "mean_difference": 0.232, "mean_absolute_difference_as_percent_of_the_mean_size": 9.0, "mean_absolute_difference_in_changes_between_members_as_percent_of_their_mean_size": 13.0}}}, {"quantity": "the change of work function, in eV", "methods_and_checks": ["Plane-wave PAW DFT in VASP 6.6.1, at 0 K with no vibrations. rev-vdW-DF2 relaxed the structures, and r²SCAN+rVV10, optB88-vdW and BEEF-vdW are single points on those. These calculations missed our marks against measured monolayers, as their changes of work function are off by 69 to 87%, mostly too negative, and their energies are unchecked. A second, harder search of 55 random layers found a packing over 0.1 eV lower for 3 of them, by up to 0.3 eV (16%). It moved their changes of work function, which depend strongly on the packing, by about 0.14 eV (12%) on average, and by up to 1.6 eV."], "members": [{"member": "R–COOH → RCOO* + ½ H₂", "note": "r²SCAN+rVV10 gave no energy, since one of its runs didn't converge or stopped.", "rev-vdW-DF2": -0.77, "optB88-vdW": -0.72, "BEEF-vdW": -0.62}, {"member": "R–NH₂ → RNH₂*", "note": "r²SCAN+rVV10 gave no energy, since one of its runs didn't converge or stopped.", "rev-vdW-DF2": -1.3, "optB88-vdW": -1.31, "BEEF-vdW": -1.22}, {"member": "R–PO(OH)₂ → RPO₃H* + ½ H₂", "note": "r²SCAN+rVV10 gave no energy, since one of its runs didn't converge or stopped.", "rev-vdW-DF2": 0.04, "optB88-vdW": 0.06, "BEEF-vdW": 0.19}, {"member": "R–SH → RS* + ½ H₂", "note": "r²SCAN+rVV10 gave no energy, since one of its runs didn't converge or stopped.", "rev-vdW-DF2": -0.03, "optB88-vdW": 0.0, "BEEF-vdW": 0.11}], "agreement": {"margin": 0.3, "all methods": {"on_each_member's_sign": {"agree": 2, "disagree": 0, "too_close_to_tell": 2}, "on_each_pair's_order": {"agree": 5, "disagree": 0, "too_close_to_tell": 1}}, "optB88-vdW against rev-vdW-DF2": {"on_each_member's_sign": {"agree": 2, "disagree": 0, "too_close_to_tell": 2}, "on_each_pair's_order": {"agree": 5, "disagree": 0, "too_close_to_tell": 1}, "mean_difference": 0.0225, "mean_absolute_difference_as_percent_of_the_mean_size": 5.1, "mean_absolute_difference_in_changes_between_members_as_percent_of_their_mean_size": 4.0}, "BEEF-vdW against rev-vdW-DF2": {"on_each_member's_sign": {"agree": 2, "disagree": 0, "too_close_to_tell": 2}, "on_each_pair's_order": {"agree": 5, "disagree": 0, "too_close_to_tell": 1}, "mean_difference": 0.13, "mean_absolute_difference_as_percent_of_the_mean_size": 24.3, "mean_absolute_difference_in_changes_between_members_as_percent_of_their_mean_size": 4.6}}}]}